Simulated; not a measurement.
{"material": "Fm-3m BaO(100) on P6₃/mmc WS₂(0001)", "family": "junctions of semiconductors and insulators", "design": {"substrate": "WS2", "film": "BaO", "fit": 1}, "method": "One abrupt interface between two stoichiometric slabs in vacuum, at 0 K, with the film strained to the substrate. Indices are on the axes of each space group's standard setting. Each crystal was relaxed beforehand in r²SCAN+rVV10 in VASP. The learned potential PET-MAD ranked its faces and endings, and with D3 chose the arrangement, and but for magnetic metals and some other magnets set the film's thinning and inner displacements and each slab's far face, which DFT holds as they are. r²SCAN+rVV10 in our DFT code (PAW, 480 eV, dipole correction) relaxed up to 6 Å on each side of the interface, and the same atoms of each slab alone, for up to three pairs of endings. The values are those of the pair with the highest work of separation less the cost of its two cuts, which is the potential's less what the bare slabs gain in DFT. Band edges are those of the unstrained bulk crystals in HSE06, plus any spin–orbit shift from r²SCAN in VASP, lined up by the atoms' potentials in each slab's middle, and followed to the interface along any field there.", "check_against_measurements": {"summary": "The valence offsets were compared with published measurements on 103 pairs, whatever face was measured, and the conduction offsets on 40, many of them derived from measured gaps. They were 0.91 and 0.93 eV off (root mean square). Half of the valence offsets were within 0.38 eV, but 19 missed by over 1 eV, and the worst by 3.9 eV. Sorted afterwards, those with a face that is said to be made neutral by a partly filled plane, or with a warning of a field, did no better than predicting no change, and those with a gap of over 6 eV were about 1.2 eV off. The work and the dipole are unchecked. About a fifth of the library was added after this comparison: most of its magnets, ordered alloys and semimetals, every crystal of over 24 atoms, and those with Pr, Nd or a noble gas.", "properties": {"valence offset": {"bar": "missed, with a mean error in a change of 0.92 eV, against a bar of 0.35 and 1.76 for predicting no change", "least_change_taken_as_resolved": "0.95 eV"}, "conduction offset": {"bar": "missed, with a mean error in a change of 0.70 eV, against a bar of 0.35 and 1.42 for predicting no change", "least_change_taken_as_resolved": "0.95 eV"}}}, "known_limit": "Our DFT code often warns that a k-mesh, which is shifted off Γ, lacks the crystal's symmetry. For 107 bulk crystals with that warning, the HSE06 gaps were within 0.1 eV of VASP's. Its effect on the slabs is untested.", "warnings": ["Nothing tests how far the two crystals would react in time, or whether this interface could be grown. Other faces, endings or oxygen contents can give very different values."], "caution": "Some of these results are doubtful; see the notes after them.", "substrate": {"formula": "WS2", "space_group": "P6_3/mmc", "lattice_lengths_A": [3.167, 3.167, 12.419], "face": "(0001)", "cells_in_the_ending": 1, "outer_planes_before_relaxing": "S, W at 1.6 Å", "on_the_relaxed_bare_face": "each element's outermost atom lies at a depth of 0.0 Å for S and 1.6 Å for W", "hse06_gap_eV": 1.5, "r2scan_rvv10_gap_without_spin_orbit_coupling_eV": 1.11, "spin_orbit_coupling_included": true, "bare_ionisation_energy_eV": 5.46, "bare_electron_affinity_eV": 3.95}, "film": {"formula": "BaO", "space_group": "Fm-3m", "lattice_lengths_A": [5.516, 5.516, 5.516], "face": "(100)", "cells_in_the_ending": 1, "outer_planes_before_relaxing": "BaO, BaO at 2.8 Å", "on_the_relaxed_bare_face": "each element's outermost atom lies at a depth of 0.0 Å for Ba and 0.2 Å for O", "note": "The lattice lengths are the unstrained crystal's, and the bare levels the strained film's.", "hse06_gap_eV": 3.23, "r2scan_rvv10_gap_without_spin_orbit_coupling_eV": 2.27, "spin_orbit_coupling_included": true, "bare_ionisation_energy_eV": 3.84, "bare_electron_affinity_eV": 0.61}, "fit": "3 cells of BaO(100) on 5 of WS₂(0001), with [001] along [1-100], in 43.4 Å² and 102 atoms; the film is strained by −0.5% and −4.3% in the plane and +2.0% along its normal", "values": {"valence_offset_eV": 0.31, "conduction_offset_eV": 2.03, "work_of_separation_J_per_m2": 0.45, "shortest_distance_across_A": 3.47, "interface_dipole_eV": -1.31, "alignment": "staggered (type II), with the lower conduction edge in WS₂ and the higher valence edge in BaO"}, "standard_errors": {}, "definitions": {"valence_offset_eV": "The film's valence edge less the substrate's.", "conduction_offset_eV": "The film's conduction edge less the substrate's.", "work_of_separation_J_per_m2": "The energy to part the interface into two relaxed slabs, with the film still strained.", "shortest_distance_across_A": "The shortest distance between an atom of the substrate and one of the film.", "interface_dipole_eV": "How far joining raises the film's levels against the substrate's, from where a common vacuum level puts them."}, "search": ["the learned potential PET-MAD, with D3's dispersion, relaxed 32 placings, and has a work of separation of 0.80 J/m² for this one", "WS₂ ends, before relaxing and in one cell of its face, in S, W at 1.6 Å", "BaO ends, before relaxing and in one cell of its face, in BaO, BaO at 2.8 Å"], "other_endings": [], "bonding": "shortest distance across 3.47 Å (Ba–S, the film's atom first); contacts within 1.17 times their covalent radii and 0.7 Å of both atoms' shortest: Ba–S 11.5 per nm² at 3.47–3.63 Å", "structure": {"cell_A": [[0.0, 5.486, 0.0], [-7.919, -2.743, 0.0], [0.0, 0.0, 56.0]], "symbols": "S W S S W S S W S S W S S W S S W S S W S S W S S W S S W S S W S S W S S W S S W S S W S S W S S W S S W S S W S S W S Ba O Ba O Ba O Ba O Ba O Ba O Ba O Ba O Ba O Ba O Ba O Ba O Ba O Ba O Ba O Ba O Ba O Ba O Ba O Ba O Ba O", "substrate_atoms": 60, "positions_from_the_learned_potential_A": [[-4.75, 0.91, 7.1], [-6.34, 1.83, 8.66], [-4.75, 0.91, 10.23], [-6.33, 1.83, 13.28], [-4.75, 0.91, 14.84], [-6.33, 1.83, 16.4], [-4.75, 0.91, 19.49], [-6.33, 1.83, 21.05], [-4.75, 0.91, 22.61], [-6.33, 1.83, 25.66], [-4.74, 0.92, 27.22], [-6.33, 1.84, 28.78], [-1.58, 0.91, 7.1], [-3.17, 1.83, 8.66], [-1.58, 0.91, 10.23], [-3.17, 1.83, 13.28], [-1.58, 0.91, 14.84], [-3.17, 1.83, 16.4], [-1.58, 0.91, 19.49], [-3.17, 1.83, 21.05], [-1.58, 0.91, 22.61], [-3.16, 1.83, 25.66], [-1.58, 0.92, 27.22], [-3.16, 1.83, 28.78], [-3.17, 3.66, 7.1], [-4.75, -0.92, 8.66], [-3.17, 3.66, 10.23], [-4.75, -0.91, 13.28], [-3.17, 3.66, 14.84], [-4.75, -0.91, 16.4], [-3.17, 3.66, 19.49], [-4.75, -0.91, 21.05], [-3.17, 3.66, 22.61], [-4.74, -0.91, 25.66], [-3.16, 3.66, 27.23], [-4.75, -0.91, 28.78], [-6.33, -1.83, 7.1], [-0.0, 1.83, 8.66], [-6.33, -1.83, 10.23], [-0.0, 1.83, 13.28], [-6.33, -1.83, 14.84], [-0.0, 1.83, 16.4], [-6.33, -1.83, 19.49], [-0.0, 1.83, 21.05], [-6.33, -1.83, 22.61], [-7.91, -0.91, 25.66], [-6.33, -1.82, 27.22], [-7.91, -0.91, 28.79], [-7.92, 0.91, 7.1], [-1.58, 4.57, 8.66], [-7.92, 0.91, 10.23], [-1.58, 4.57, 13.28], [-0.0, 3.66, 14.84], [-1.58, 4.57, 16.4], [-0.0, 3.66, 19.49], [-1.58, 4.57, 21.05], [-0.0, 3.66, 22.61], [-1.58, 4.58, 25.66], [-7.91, 0.92, 27.22], [-1.58, 4.57, 28.78], [-6.43, 0.45, 48.9], [-1.15, 3.19, 48.72], [-1.15, 3.2, 46.1], [-6.43, 0.45, 46.17], [-6.43, 0.45, 43.27], [-1.15, 3.2, 43.27], [-1.15, 3.2, 40.46], [-6.43, 0.45, 40.46], [-6.43, 0.45, 37.65], [-1.15, 3.2, 37.65], [-1.15, 3.2, 34.8], [-6.43, 0.45, 34.87], [-1.15, 0.47, 31.91], [-1.16, 3.17, 32.22], [-3.79, 3.2, 48.9], [-6.43, 3.19, 48.72], [-6.43, 3.2, 46.1], [-3.79, 3.2, 46.17], [-3.79, 3.2, 43.27], [-6.43, 3.2, 43.27], [-6.43, 3.2, 40.46], [-3.79, 3.2, 40.46], [-3.79, 3.2, 37.65], [-6.43, 3.2, 37.65], [-6.43, 3.19, 34.8], [-3.79, 3.2, 34.87], [-6.43, 0.44, 31.92], [-6.44, 3.19, 32.22], [-1.15, 0.45, 48.9], [-3.79, 0.44, 48.72], [-3.79, 0.46, 46.1], [-1.15, 0.45, 46.17], [-1.15, 0.45, 43.27], [-3.79, 0.45, 43.27], [-3.79, 0.45, 40.46], [-1.15, 0.45, 40.46], [-1.15, 0.45, 37.65], [-3.79, 0.45, 37.65], [-3.79, 0.45, 34.8], [-1.15, 0.45, 34.88], [-3.8, 3.2, 31.92], [-3.79, 0.44, 32.22]], "relaxed_positions_A": [[-4.75, 0.91, 7.1], [-6.34, 1.83, 8.66], [-4.75, 0.91, 10.23], [-6.33, 1.83, 13.28], [-4.75, 0.91, 14.84], [-6.33, 1.83, 16.4], [-4.75, 0.91, 19.49], [-6.33, 1.83, 21.05], [-4.75, 0.91, 22.61], [-6.33, 1.83, 25.73], [-4.75, 0.91, 27.3], [-6.33, 1.83, 28.86], [-1.58, 0.91, 7.1], [-3.17, 1.83, 8.66], [-1.58, 0.91, 10.23], [-3.17, 1.83, 13.28], [-1.58, 0.91, 14.84], [-3.17, 1.83, 16.4], [-1.58, 0.91, 19.49], [-3.17, 1.83, 21.05], [-1.58, 0.91, 22.61], [-3.16, 1.83, 25.73], [-1.58, 0.91, 27.3], [-3.16, 1.82, 28.86], [-3.17, 3.66, 7.1], [-4.75, -0.92, 8.66], [-3.17, 3.66, 10.23], [-4.75, -0.91, 13.28], [-3.17, 3.66, 14.84], [-4.75, -0.91, 16.4], [-3.17, 3.66, 19.49], [-4.75, -0.91, 21.05], [-3.17, 3.66, 22.61], [-4.75, -0.92, 25.73], [-3.17, 3.65, 27.3], [-4.76, -0.91, 28.86], [-6.33, -1.83, 7.1], [-0.0, 1.83, 8.66], [-6.33, -1.83, 10.23], [0.0, 1.83, 13.28], [-6.33, -1.83, 14.84], [0.0, 1.83, 16.4], [-6.33, -1.83, 19.49], [0.0, 1.83, 21.05], [-6.33, -1.83, 22.61], [-7.92, -0.92, 25.73], [-6.33, -1.83, 27.29], [-7.91, -0.92, 28.86], [-7.92, 0.91, 7.1], [-1.58, 4.57, 8.66], [-7.92, 0.91, 10.23], [-1.58, 4.57, 13.28], [0.0, 3.66, 14.84], [-1.58, 4.57, 16.4], [0.0, 3.66, 19.49], [-1.58, 4.57, 21.05], [0.0, 3.66, 22.61], [-1.58, 4.57, 25.73], [-7.91, 0.91, 27.3], [-1.58, 4.56, 28.86], [-6.43, 0.45, 48.91], [-1.15, 3.19, 48.74], [-1.15, 3.2, 46.12], [-6.44, 0.45, 46.18], [-6.43, 0.46, 43.29], [-1.15, 3.2, 43.29], [-1.15, 3.2, 40.48], [-6.43, 0.46, 40.48], [-6.43, 0.46, 37.66], [-1.15, 3.2, 37.66], [-1.15, 3.2, 34.83], [-6.43, 0.45, 34.75], [-1.15, 0.46, 32.02], [-1.15, 3.19, 32.23], [-3.79, 3.2, 48.91], [-6.43, 3.19, 48.74], [-6.43, 3.2, 46.12], [-3.8, 3.2, 46.18], [-3.79, 3.2, 43.29], [-6.43, 3.2, 43.29], [-6.43, 3.2, 40.48], [-3.79, 3.2, 40.48], [-3.79, 3.2, 37.66], [-6.43, 3.2, 37.66], [-6.43, 3.2, 34.84], [-3.79, 3.2, 34.75], [-6.43, 0.45, 32.03], [-6.43, 3.2, 32.23], [-1.15, 0.45, 48.91], [-3.79, 0.44, 48.74], [-3.79, 0.46, 46.12], [-1.16, 0.45, 46.18], [-1.15, 0.46, 43.29], [-3.79, 0.46, 43.29], [-3.79, 0.46, 40.48], [-1.15, 0.46, 40.48], [-1.15, 0.46, 37.66], [-3.79, 0.46, 37.66], [-3.79, 0.46, 34.83], [-1.15, 0.46, 34.75], [-3.79, 3.21, 32.02], [-3.79, 0.45, 32.23]], "largest_force_eV_per_A": 0.074}, "notes_on_the_results": {"warnings": ["The joined cell has next to no gap in r²SCAN, so the offsets depend on how the states there are filled."]}, "run_times": ["structure search with the learned potential PET-MAD and D3 (102 atoms): 114 s on 16 vCPUs (Intel Xeon).", "r²SCAN+rVV10 potentials and edges of a bulk crystal in our DFT code, 2 runs (2 to 6 atoms): 4 to 7 s each on 16 vCPUs (AMD EPYC).", "HSE06 band edges of a bulk crystal in our DFT code, 2 runs (2 to 6 atoms): 5 to 10 s each on 16 vCPUs (AMD EPYC).", "r²SCAN+rVV10 relaxation of a slab in our DFT code, 3 runs (42 to 102 atoms): 19 to 301 s each on 16 vCPUs (AMD EPYC).", "r²SCAN+rVV10 single point of a slab in our DFT code, 3 runs (42 to 102 atoms): 25 to 206 s each on 16 vCPUs (AMD EPYC, Intel Xeon)."]}